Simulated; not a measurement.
{"formula": "Y7Ni2Zn", "space_group": "P4/mbm", "property": "Bader charges", "method": {"name": "r²SCAN, with Bader's analysis of the density", "program": "our DFT code", "known_error": "In our tests on over 100 crystals, our DFT code's and VASP's mean charges of an element differed by 0.01 e in the median, and by about 0.3 e at most, in perchlorates, where our DFT code's match a calculation with all the electrons."}, "notes": ["Sites are numbered by element in the order of the structure's list, and are given only where an element's atoms differ by 0.05 e or more.", "A Bader charge is not an oxidation state: in a salt it's usually smaller, and in an alloy it also counts how the atoms share the space.", "Our own script averages the atoms' charges, and gives any maximum of the density on a bond between two like atoms of a non-metal or metalloid to those atoms.", "Electrons between the atoms, as in an electride, count as an atom's unless the density has a maximum there."], "caution": "The crystal's structure or ground state is in some doubt; see the notes after the results.", "structure": {"cell": {"a": 11.915, "c": 3.617}, "sites": [["Y", "2c", 0, 0.5, 0.5], ["Y", "4g", 0.1844, 0.6844, 0], ["Y", "8j", 0.059, 0.2054, 0.5], ["Ni", "4g", 0.3661, 0.8661, 0], ["Zn", "2a", 0, 0, 0]], "relaxed_in": "r²SCAN", "starting_structure": "a guess, made by putting other elements into another crystal's structure, and relaxing or resizing it with learned potentials"}, "values": {"mean_charges_e": {"Y": 0.95, "Ni": -2.32, "Zn": -1.99}, "charges_of_unlike_sites_e": {"Y1": 1.18, "Y2": 0.51, "Y3": 1.11}, "mean_basin_volumes_Å3": {"Y": 22.9, "Ni": 30.7, "Zn": 35.0}}, "ground_state": {"method": "r²SCAN", "program": "our DFT code", "energy_above_hull_meV_per_atom": 17, "magnetic_order": "ferromagnetic", "kind_of_order_is_decided_in_this_method": false}, "notes_on_the_results": {"notes": ["The remaining notes are on the crystal's structure and ground state.", "The magnetic order is undecided, since the lowest states are too close to rank with confidence. DFT often gives a metal weak moments that the real one lacks, so this one's may not be real."]}, "run_times": {"this_property": ["Our DFT code, r²SCAN single point with Bader charges (20 atoms, 162 k-points, spin-polarised): 1.8 min on 16 vCPUs (AMD EPYC)."]}}